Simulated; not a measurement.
{"title": "Sn (adatom) + Ge (top layer) → Sn (top layer) + Ge (adatom), on Si(001)-2×1, with its top layer of Ge", "sort": "incorporation of an adatom", "process": "epitaxy on Si from the vapour, or its doping, pretreatment or contamination", "equation": "Sn (adatom) + Ge (top layer) → Sn (top layer) + Ge (adatom)", "surface": "Si(001)-2×1, with its top layer of Ge: rows of dimers, eight to a cell. It is clean.", "series": [{"series": "incorporation of an adatom, as the dopant changes (crystal: Si; face: (001)-2×1; cover: none; top layers: with its top layer of Ge)", "what_changes": "the dopant", "here": "Sn"}, {"series": "incorporation of an adatom, as the top layers change (dopant: Sn; crystal: Si; face: (001)-2×1; cover: none)", "what_changes": "the top layers", "here": "with its top layer of Ge"}], "method": {"slab": "The slab has 7 atomic layers, and was built at the bulk's r²SCAN+rVV10 lattice constants. Its lowest two layers are held, as is the underside's ending of H. The top's reconstruction and cover were chosen, and weren't tested against others. For this record DFT relaxed all but the 64 held atoms of the slab's 145 (SnGe₁₆Si₉₆H₃₂), in a periodic cell of 15.37 by 15.37 Å at 90° (2.36 nm²) that is 25 Å high.", "dft": "Plane-wave PAW DFT in our DFT code, with a cutoff of 510 eV (around which the plane waves fade out), the single k-point (0.25, 0.25), Gaussian smearing of 0.02 eV and a dipole correction. Structures were converged on r²SCAN+rVV10's own forces, to 0.03 eV/Å unless a doubt says otherwise, by our optimiser, in which a learned potential only chooses the next point. Each energy is then a single point with a search for lower electronic states, magnetic ones included. The values in HSE06-D3(BJ), rev-vdW-DF2 and RPBE are such single points on r²SCAN+rVV10's structures, and not those methods' own minima or saddles. RPBE has no dispersion term, so can put a state that dispersion binds, as it does a large adsorbed molecule, far too high.", "search": "Where a state's sites or forms were searched, that was done with the potential PET-MAD (PET-MAD-S 1.6, learned from r²SCAN without spin), with D3(BJ) added. DFT relaxed the lowest few, and its lowest is given, passing over any that were seen to have split or swapped atoms. A lower form may exist."}, "known_errors": ["This sort of energy hasn't been checked against measurements.", "On our structures, mostly of non-metals, VASP's single points repeated 133 of r²SCAN+rVV10's barriers to 0.008 eV on average (1% of their mean size), and 159 reaction energies to 0.012 eV (1%). A finer k-mesh moved such values by under 0.01 eV on average (under 1%), and by 0.17 eV at most.", "Energies are electronic ones, extrapolated to no smearing, with no zero-point, thermal or entropy terms and no spin–orbit coupling. They hold for this slab and coverage, and the slab's size wasn't varied for this case."], "values": [{"quantity": "incorporation energy", "definition": "The change in energy as an adatom of Sn and one Ge atom of the top layer swap roles, which is negative where that is favoured. Each adatom is in the lowest place that was found near the site, other than those in which it enters the lattice, which can be lower. No path between the two was calculated.", "eV": {"r²SCAN+rVV10": 0.2, "HSE06-D3(BJ)": 0.19, "rev-vdW-DF2": 0.2, "RPBE": 0.21}, "agreement": "The slab's 3 methods with dispersion agree on the sign, and span 0.01 eV, or 5% of r²SCAN+rVV10's value. RPBE, without dispersion, has the same sign as r²SCAN+rVV10."}], "states": {"about": "All of these are r²SCAN+rVV10's, unless a key names another method. An atom's number is its place in the cell, and a bonded neighbour is any atom within about 1.3 times the sum of the covalent radii, which at a saddle can be a mere contact. Bader's charges are left out where their basins were doubtful, and on a slab with covalent bonds between like atoms, where their signs can mislead. Löwdin's are on another scale, and are too positive by the electrons that their orbitals miss, as their mean shows. A slab's gap and edges are those of the whole thin slab at its k-points, surface states and underside included, so they aren't the material's own. Those points omit Γ, so they can overstate even the slab's gap, and serve only to compare states. The dipole is the whole cell's, and is positive where its positive end is on top.", "each": [{"state": "Sn as an adatom", "formula": "SnGe₁₆Si₉₆H₃₂", "forms_relaxed_by_dft": 6, "bonded_neighbours_Å": {"Sn145": "Ge10 2.67, Ge14 2.78, Si26 2.78", "Ge11": "Si23 2.45, Si27 2.45, Ge12 2.53"}, "loewdin_charges_e": {"Sn145": 0.29, "Ge11": -0.17, "mean of all atoms": 0.04}, "gap_eV": {"r²SCAN+rVV10": 0.66, "HSE06-D3(BJ)": 1.01}, "band_edges_from_the_vacuum_eV": {"r²SCAN+rVV10": {"highest_filled": -5.04, "lowest_empty": -4.38}, "HSE06-D3(BJ)": {"highest_filled": -5.13, "lowest_empty": -4.12}}, "dipole_e_Å": 0.05, "positions_Å": "Ge10 3.07 7.73 15.08; Ge11 8.18 7.71 15.39; Ge12 10.58 7.68 14.61; Ge14 3.23 11.48 15.21; Si23 7.75 5.90 13.79; Si26 3.77 9.64 13.62; Si27 7.74 9.49 13.76; Sn145 4.82 9.42 16.18"}, {"state": "Sn in the top layer, and the Ge atom that it displaced as an adatom nearby", "formula": "SnGe₁₆Si₉₆H₃₂", "forms_relaxed_by_dft": 8, "bonded_neighbours_Å": {"Ge145": "Ge10 2.46, Ge6 2.57, Si22 2.50", "Sn11": "Si27 2.67, Si23 2.67, Ge12 2.75"}, "loewdin_charges_e": {"Ge145": 0.06, "Sn11": 0.05, "mean of all atoms": 0.04}, "gap_eV": {"r²SCAN+rVV10": 0.7, "HSE06-D3(BJ)": 1.06}, "band_edges_from_the_vacuum_eV": {"r²SCAN+rVV10": {"highest_filled": -5.13, "lowest_empty": -4.42}, "HSE06-D3(BJ)": {"highest_filled": -5.23, "lowest_empty": -4.17}}, "dipole_e_Å": -0.01, "positions_Å": "Ge6 3.21 3.91 15.22; Ge10 3.00 7.61 15.06; Sn11 8.12 7.66 15.68; Ge12 10.68 7.70 14.67; Si22 3.81 5.70 13.59; Si23 7.72 5.84 13.77; Si27 7.74 9.51 13.79; Ge145 4.59 5.95 15.95"}]}, "run_times": ["relaxations with the learned potential PET-MAD and D3(BJ), 2 runs (145 atoms): 155 to 364 s each on 8 vCPUs (Intel Xeon).", "r²SCAN+rVV10 relaxation in our DFT code, with the learned potential PET-MAD choosing the steps, 14 runs (145 atoms): 52 to 332 s each on 16 vCPUs (AMD EPYC, Intel Xeon).", "r²SCAN+rVV10 single point in our DFT code, with a search for lower electronic states, 14 runs (145 atoms): 106 to 924 s each on 16 vCPUs (AMD EPYC, Intel Xeon).", "rev-vdW-DF2 single point in our DFT code, with a search for lower electronic states, 2 runs (145 atoms): 73 to 212 s each on 16 vCPUs (AMD EPYC, Intel Xeon).", "RPBE single point in our DFT code, with a search for lower electronic states, 2 runs (145 atoms): 58 to 357 s each on 16 vCPUs (AMD EPYC, Intel Xeon).", "HSE06-D3(BJ) single point in our DFT code, with a search for lower electronic states (145 atoms): 508 s on 16 vCPUs (AMD EPYC).", "HSE06-D3(BJ) single point in our DFT code, with a search for lower electronic states (145 atoms): 29 s on one H100."]}